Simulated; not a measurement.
{"formula": "Sr2PN3", "space_group": "Cmcm", "property": "effective masses", "method": {"name": "r²SCAN without spin–orbit coupling or phonons, as the bare bands' conductivity masses, averaged over each edge's carriers at 300 K", "program": "The DFT code and BoltzTraP2 26.3.1", "known_error": "In our tests against HSE06 with spin–orbit coupling, r²SCAN's mean masses were 8% off for the electrons of 12 semiconductors and 13% off for the holes of nine, which were mostly too light."}, "notes": ["A carrier's mass is the harmonic mean over directions.", "The distance to the next band is the least at one k-point, among the states within 0.1 eV of the edge.", "Values are capped at 50 mₑ. A heavier mass is only rough, and the interpolation's noise can make it far too light.", "Coordinates of k are in the reciprocal axes of the conventional cell.", "The remaining notes are on the crystal's structure and ground state.", "The gap in r²SCAN is typically 20 to 30% too narrow, by our tests."], "caution": "The crystal's structure or ground state is in some doubt; see the notes after the results.", "structure": {"cell": {"a": 11.311, "b": 5.995, "c": 5.348}, "sites": [["Sr", "8g", 0.149, 0.2711, 0.25], ["P", "4c", 0, 0.8291, 0.25], ["N", "4a", 0, 0, 0], ["N", "8g", 0.1256, 0.697, 0.25]], "relaxed_in": "r²SCAN", "starting_structure": "a guess, made by putting other elements into another crystal's structure, and relaxing or resizing it with learned potentials"}, "values": {"electron_mass_mₑ": 0.73, "electron_masses_by_direction_mₑ": {"along a": 0.48, "along b": 0.94, "along c": 1.1}, "electron_density_of_states_mass_mₑ": 0.78, "effective_density_of_conduction_states_at_300_K_per_cm3": 1.7e+19, "conduction_bottom_at": "Γ", "distance_to_the_next_conduction_band_eV": 0.63, "hole_mass_mₑ": 1.1, "hole_masses_by_direction_mₑ": {"along c": 0.67, "along b": 0.85, "along a": "over 50"}, "hole_density_of_states_mass_mₑ": 2.8, "effective_density_of_valence_states_at_300_K_per_cm3": 1.2e+20, "valence_top_at": "zone-boundary point k = (0.5, 0.5, 0)", "distance_to_the_next_valence_band_eV": 0.07}, "ground_state": {"method": "r²SCAN", "program": "dft", "energy_above_hull_meV_per_atom": 96, "magnetic_order": "none"}, "notes_on_the_results": {"notes": ["Holes, whose edge lies at the zone-boundary point k = (0.5, 0.5, 0): 0.67 mₑ along c, 0.85 along b and 150 along a, with a harmonic mean of 1.12. Their density-of-states mass, with all bands and valleys, is 2.80 mₑ. At the edge's own wavevector, the next band lies 0.18 eV lower. Among the states within 0.1 eV of the edge, that vertical distance falls to about 0.07 eV.", "The remaining notes are on the crystal's structure and ground state.", "The crystal lies 96 meV per atom above another structure of this formula, one built by analogy with a form of Ca₂PN₃, in space group Cmce."]}, "run_times": {"this_property": ["r²SCAN single point with band energies, 2 runs (12 atoms, 48 k-points): 4 s (bands at 4 k-points) and 11 s (bands at 60 k-points) on 4 vCPUs (Intel Xeon).", "r²SCAN single point with band energies, 4 runs (12 atoms, 48 k-points): from 8 s (bands at 253 k-points) to 15 s (bands at 320 k-points) on 16 vCPUs, summing to 46 s.", "BoltzTraP2, band interpolation and Boltzmann transport (12 atoms, 4 bands, 554 irreducible k-points): 29 s on 4 vCPUs (AMD EPYC).", "Together these used 15 vCPU-minutes."]}}